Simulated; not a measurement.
{"material": "P6₃/mcm Y₅Ge₃(0001) on P6₃/mmc InSe(0001)", "family": "metals on semiconductors and insulators", "design": {"substrate": "InSe", "film": "Y5Ge3", "fit": 1}, "method": "One abrupt interface between two stoichiometric slabs in vacuum, at 0 K, with the film strained to the substrate. Indices are on the axes of each space group's standard setting. Each crystal was relaxed beforehand in r²SCAN+rVV10 in VASP. The learned potential PET-MAD ranked its faces and endings, and with D3 chose the arrangement, and but for magnetic metals and some other magnets set the film's thinning and inner displacements and each slab's far face, which DFT holds as they are. r²SCAN+rVV10 in our DFT code (PAW, 480 eV, dipole correction) relaxed up to 6 Å on each side of the interface, and the same atoms of each slab alone, for up to three pairs of endings. The values are those of the pair with the highest work of separation less the cost of its two cuts, which is the potential's less what the bare slabs gain in DFT. Band edges are those of the unstrained bulk crystals in HSE06, plus any spin–orbit shift from r²SCAN in VASP, lined up by the atoms' potentials in each slab's middle, and followed to the interface along any field there.", "check_against_measurements": {"summary": "The barriers were compared with published measurements on 249 pairs, whatever face was measured and with a pair's two barriers related by its measured gap, and were 0.45 eV off for electrons and 0.53 for holes (root mean square), with the largest misses on wide gaps. Their differences between two substrates under one metal beat predicting none, though for electrons only narrowly without the gaps of over 5 eV, but those between two metals on one substrate didn't: they were 0.44 eV off against 0.38, though 70% of those measured at 0.2 eV or more had the right sign. The works were compared with those of 62 pairs, mostly from liquid drops on ceramics or glass and then raised by 28% (the median by which the solid metals' calculated surface energies exceed their liquids' measured surface tensions), and were 0.76 J/m² too high on average, most of all on nitrides, SiC and diamond, and their differences were worse than predicting none (1.04 against 0.54 J/m²). The dipole is unchecked. Where two metals' barriers were calculated to differ by 0.65 eV or more, the measured difference was typically a third of that, so a ranking of metals is the calculation's, and may not hold in real contacts. The 25 electron barriers that were calculated at 0.6 eV or less, with 1.5 eV or more for holes, were 0.5 eV too low on average. About a fifth of the library was added after this comparison: most of its magnets, ordered alloys and semimetals, every crystal of over 24 atoms, and those with Pr, Nd or a noble gas. Eleven electron barriers with those metals, seven of them Cr's, were then 0.77 eV off, or 0.43 without Cr on BN, which was 2.2 eV too low. Three more were stopped unfinished.", "properties": {"electron barrier": {"bar": "missed, with an error in a change of substrate of 0.63 eV, against a bar of 0.40 and 1.31 for predicting no change", "least_change_taken_as_resolved": "0.65 eV"}, "hole barrier": {"bar": "missed, with an error in a change of substrate of 0.80 eV, against a bar of 0.40 and 1.71 for predicting no change", "least_change_taken_as_resolved": "0.8 eV"}}, "failed": {"a barrier's change between two metals on one substrate": "an error of 0.44 eV, against a bar of 0.40 and 0.38 for predicting no change", "work of separation": "an error in a change of 1.04 J/m², against a bar of 0.45 and 0.54 for predicting no change"}}, "known_limit": "Against measurements of liquid metals on crystals with a gap, this method's works of separation did worse than predicting no change. They are those of ideal, clean faces, and can be many times the measured ones, above all on diamond, SiC and nitrides.", "warnings": ["Nothing tests how far the two crystals would react in time, or whether this interface could be grown. Other faces, endings or oxygen contents can give very different values."], "caution": "Some of these results are doubtful; see the notes after them.", "substrate": {"formula": "InSe", "space_group": "P6_3/mmc", "lattice_lengths_A": [4.026, 4.026, 16.911], "face": "(0001)", "cells_in_the_ending": 1, "outer_planes_before_relaxing": "Se, In at 1.3 Å", "on_the_relaxed_bare_face": "each element's outermost atom lies at a depth of 0.0 Å for Se and 1.3 Å for In", "hse06_gap_eV": 1.12, "r2scan_rvv10_gap_without_spin_orbit_coupling_eV": 0.81, "spin_orbit_coupling_included": true, "bare_ionisation_energy_eV": 5.69, "bare_electron_affinity_eV": 4.57}, "film": {"formula": "Y5Ge3", "space_group": "P6_3/mcm", "lattice_lengths_A": [8.473, 8.473, 6.415], "face": "(0001)", "cells_in_the_ending": 1, "outer_planes_before_relaxing": "Y₂, Y₃Ge₃ at 1.6 Å", "on_the_relaxed_bare_face": "each element's outermost atom lies at a depth of 0.0 Å for Y and 1.5 Å for Ge", "note": "The lattice lengths are the unstrained crystal's, and the bare levels the strained film's.", "bare_work_function_eV": 2.55}, "fit": "1 cell of Y₅Ge₃(0001) on 4 of InSe(0001), with [2-1-10] along [11-20], in 56.1 Å² and 80 atoms; the film is strained by −5.0% and −5.0% in the plane and +4.0% along its normal", "values": {"electron_barrier_eV": 0.83, "hole_barrier_eV": 0.29, "work_of_separation_J_per_m2": 2.29, "shortest_distance_across_A": 2.81, "interface_dipole_eV": -2.85}, "standard_errors": {}, "definitions": {"electron_barrier_eV": "The substrate's conduction edge less the Fermi level.", "hole_barrier_eV": "The Fermi level less the substrate's valence edge.", "work_of_separation_J_per_m2": "The energy to part the interface into two relaxed slabs, with the film still strained.", "shortest_distance_across_A": "The shortest distance between an atom of the substrate and one of the film.", "interface_dipole_eV": "How far joining raises the film's levels against the substrate's, from where a common vacuum level puts them."}, "search": ["the learned potential PET-MAD, with D3's dispersion, relaxed 32 placings of 3 pairs of endings, and has a work of separation of 2.19 J/m² for this one", "InSe ends, before relaxing and in one cell of its face, in Se, In at 1.3 Å", "Y₅Ge₃ ends, before relaxing and in one cell of its face, in Y₂, Y₃Ge₃ at 1.6 Å"], "other_endings": ["in the same DFT with Y₅Ge₃ ending in Y, Y₃Ge₃ at 1.6 Å (the cut goes through a plane of Y₂, and leaves it partly filled, with Y), which ranks 0.79 J/m² behind: electron barrier 0.51 eV, hole barrier 0.61 eV, dipole −2.73 eV and work of separation 1.58 J/m², with a bare work function of 2.35 eV for Y₅Ge₃ and Y–Se nearest across (its joined cell's furthest atom, of Se, moved 2.22 Å; less sure, for a rearranged joined cell and the start of a reaction or of mixing)", "in the same DFT with Y₅Ge₃ ending in Y₃Ge₃, Y₂ at 1.6 Å, which ranks 1.10 J/m² behind: electron barrier 0.09 eV, hole barrier 1.03 eV, dipole −1.33 eV and work of separation 1.20 J/m², with a bare work function of 3.33 eV for Y₅Ge₃ and Y–Se nearest across (its joined cell's furthest atom, of Se, moved 1.40 Å; less sure, for charge in r²SCAN's own bands and a rearranged joined cell)"], "bonding": "shortest distance across 2.81 Å (Y–Se, the film's atom first); contacts within 1.17 times their covalent radii and 0.7 Å of both atoms' shortest: Y–Se 23.2 per nm² at 2.81–3.29 Å, Y–In 1.8 per nm² at 3.25 Å", "structure": {"cell_A": [[8.051, 0.0, 0.0], [-4.026, 6.973, 0.0], [0.0, 0.0, 50.4]], "symbols": "Se In In Se Se In In Se Se In In Se Se In In Se Se In In Se Se In In Se Se In In Se Se In In Se Se In In Se Se In In Se Se In In Se Se In In Se Y Y Y Ge Ge Ge Y Y Y Y Y Ge Ge Ge Y Y Y Y Y Ge Ge Ge Y Y Y Y Y Ge Ge Ge Y Y", "substrate_atoms": 48, "positions_from_the_learned_potential_A": [[0.01, 2.33, 7.04], [2.02, 1.17, 8.31], [2.01, 1.16, 11.11], [0.0, 2.32, 12.38], [2.01, 1.16, 15.51], [0.0, 2.32, 16.77], [0.0, 2.32, 19.57], [2.01, 1.16, 20.83], [0.0, 2.32, 23.96], [2.02, 1.12, 25.24], [2.8, 2.13, 27.76], [0.04, 1.88, 28.98], [-2.01, 5.82, 7.04], [0.01, 4.66, 8.31], [0.0, 4.65, 11.11], [-2.01, 5.81, 12.38], [0.0, 4.65, 15.51], [-2.01, 5.81, 16.77], [-2.01, 5.81, 19.57], [0.0, 4.65, 20.83], [-2.01, 5.81, 23.96], [-0.01, 4.64, 25.27], [0.53, 4.61, 28.12], [-2.77, 5.26, 30.02], [4.03, 2.33, 7.04], [6.04, 1.17, 8.31], [6.04, 1.16, 11.11], [4.03, 2.32, 12.38], [6.04, 1.16, 15.51], [4.03, 2.32, 16.77], [4.03, 2.32, 19.57], [6.04, 1.16, 20.83], [4.03, 2.32, 23.96], [6.0, 1.18, 25.23], [6.0, 0.38, 27.95], [4.38, 1.21, 30.09], [2.02, 5.82, 7.04], [4.03, 4.66, 8.31], [4.03, 4.65, 11.11], [2.01, 5.81, 12.38], [4.03, 4.65, 15.51], [2.01, 5.81, 16.77], [2.01, 5.81, 19.57], [4.03, 4.65, 20.83], [2.01, 5.81, 23.96], [4.05, 4.66, 25.24], [3.56, 4.91, 28.0], [1.32, 4.18, 31.2], [-0.45, 4.85, 43.35], [2.75, 6.7, 43.35], [2.76, 2.99, 43.36], [4.78, 4.85, 43.07], [0.14, 2.17, 43.07], [4.16, 0.55, 43.07], [5.71, 2.52, 41.68], [1.69, 0.2, 41.68], [3.62, 4.85, 40.03], [0.72, 3.17, 40.03], [0.72, 6.52, 40.03], [-1.54, 4.85, 39.99], [7.32, 0.66, 39.99], [3.3, 2.05, 39.99], [1.69, 0.2, 38.35], [5.71, 2.52, 38.35], [-0.23, 4.88, 36.88], [2.67, 6.56, 36.17], [2.68, 3.2, 36.86], [4.91, 4.89, 36.77], [0.09, 2.07, 36.57], [4.14, 0.69, 36.77], [5.57, 2.69, 34.86], [1.89, 0.14, 34.87], [3.8, 4.89, 32.45], [0.82, 3.35, 33.9], [0.73, 6.71, 32.51], [-1.48, 4.92, 33.35], [7.41, 0.77, 33.14], [3.31, 2.13, 33.4], [1.63, 1.02, 31.19], [-1.48, 2.94, 31.12]], "relaxed_positions_A": [[0.01, 2.33, 7.04], [2.02, 1.17, 8.31], [2.01, 1.16, 11.11], [0.0, 2.32, 12.38], [2.01, 1.16, 15.51], [0.0, 2.32, 16.77], [0.0, 2.32, 19.57], [2.01, 1.16, 20.83], [0.0, 2.32, 23.96], [2.02, 1.11, 25.19], [2.46, 2.1, 27.77], [-0.01, 1.68, 28.97], [-2.01, 5.82, 7.04], [0.01, 4.66, 8.31], [0.0, 4.65, 11.11], [-2.01, 5.81, 12.38], [0.0, 4.65, 15.51], [-2.01, 5.81, 16.77], [-2.01, 5.81, 19.57], [0.0, 4.65, 20.83], [-2.01, 5.81, 23.96], [0.03, 4.64, 25.31], [-0.19, 4.66, 28.25], [-3.23, 5.28, 30.13], [4.03, 2.33, 7.04], [6.04, 1.17, 8.31], [6.04, 1.16, 11.11], [4.03, 2.32, 12.38], [6.04, 1.16, 15.51], [4.03, 2.32, 16.77], [4.03, 2.32, 19.57], [6.04, 1.16, 20.83], [4.03, 2.32, 23.96], [6.0, 1.18, 25.18], [5.9, 0.3, 27.86], [4.3, 1.18, 30.0], [2.02, 5.82, 7.04], [4.03, 4.66, 8.31], [4.03, 4.65, 11.11], [2.01, 5.81, 12.38], [4.03, 4.65, 15.51], [2.01, 5.81, 16.77], [2.01, 5.81, 19.57], [4.03, 4.65, 20.83], [2.01, 5.81, 23.96], [4.06, 4.7, 25.29], [3.2, 4.79, 28.0], [1.38, 4.19, 31.22], [-0.43, 4.92, 43.31], [2.77, 6.77, 43.31], [2.77, 3.07, 43.32], [4.79, 4.92, 43.04], [0.15, 2.24, 43.04], [4.18, 0.62, 43.04], [5.73, 2.6, 41.65], [1.7, 0.27, 41.64], [3.63, 4.92, 39.99], [0.74, 3.25, 39.99], [0.74, 6.59, 39.99], [-1.52, 4.92, 39.95], [7.34, 0.74, 39.96], [3.31, 2.13, 39.95], [1.7, 0.27, 38.32], [5.73, 2.59, 38.32], [-0.24, 4.94, 36.78], [2.65, 6.58, 36.38], [2.69, 3.23, 36.75], [4.93, 4.94, 36.73], [0.08, 2.12, 36.6], [4.13, 0.76, 36.75], [5.6, 2.65, 34.82], [1.81, 0.16, 34.86], [3.71, 4.91, 32.68], [0.75, 3.31, 33.84], [0.71, 6.74, 32.47], [-1.5, 4.96, 33.31], [7.36, 0.83, 33.15], [3.27, 2.1, 33.44], [1.54, 0.9, 31.2], [-1.45, 3.23, 30.89]], "largest_force_eV_per_A": 0.059}, "notes_on_the_results": {"warnings": ["The joined cell has rearranged, moving an atom of Se in InSe by 2.6 Å and an atom of Y in Y₅Ge₃ by 1.3 Å, and another search could end elsewhere.", "The crystals have begun to react or mix, and the values include that. These atoms have lost at least half of their shortest bonds to their own crystal, and are bonded to the other: 2 Se of InSe (from In to Y)."]}, "run_times": ["structure search with the learned potential PET-MAD and D3 (80 atoms): 209 s on 16 vCPUs (AMD EPYC).", "r²SCAN+rVV10 potentials and edges of a bulk crystal in our DFT code (8 atoms): 8 s on 16 vCPUs (Intel Xeon).", "HSE06 band edges of a bulk crystal in our DFT code (8 atoms): 14 s on 16 vCPUs (Intel Xeon).", "r²SCAN+rVV10 relaxation of a slab in our DFT code, 7 runs (32 to 80 atoms): 28 to 201 s each on 16 vCPUs (AMD EPYC).", "r²SCAN+rVV10 single point of a slab in our DFT code, 5 runs (32 to 80 atoms): 35 to 298 s each on 16 vCPUs (AMD EPYC, Intel Xeon).", "r²SCAN+rVV10 single point of a slab in our DFT code, 2 runs (80 atoms): 209 to 266 s each on 60 vCPUs (Intel Xeon)."]}